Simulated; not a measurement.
{"material": "R-3c LaAlO₃(0001) on P4₂/mnm TiO₂(101)", "family": "junctions of semiconductors and insulators", "design": {"substrate": "TiO2", "film": "LaAlO3", "fit": 1}, "method": "One abrupt interface between two stoichiometric slabs in vacuum, at 0 K, with the film strained to the substrate. Each crystal was relaxed beforehand in r²SCAN+rVV10 in VASP. The learned potential PET-MAD ranked its faces and endings, and with D3 chose the arrangement, and but for a ferromagnet set the film's thinning and inner displacements and each slab's far face, which DFT holds as they are. r²SCAN+rVV10 in our DFT code (PAW, 480 eV, dipole correction) relaxed up to 6 Å on each side of the interface, and the same atoms of each slab alone, for up to three pairs of endings. The values are those of the pair with the highest work of separation less what its two cuts cost in the potential. Band edges are those of the unstrained bulk crystals in HSE06, plus any spin–orbit shift from r²SCAN in VASP, lined up by the atoms' potentials in each slab's middle, and followed to the interface along any field there.", "check_against_measurements": {"summary": "The valence offsets were compared with published measurements on 103 pairs, whatever face was measured, and the conduction offsets on 40, many of them derived from measured gaps. They were 0.91 and 0.93 eV off (root mean square). Half of the valence offsets were within 0.38 eV, but 19 missed by over 1 eV, and the worst by 3.9 eV. Sorted afterwards, those with a face that is said to be made neutral by a partly filled plane, or with a warning of a field, did no better than predicting no change, and those with a gap of over 6 eV were about 1.2 eV off. The work and the dipole are unchecked. About a fifth of the library was added after this comparison: most of its magnets, ordered alloys and semimetals, every crystal of over 24 atoms, and those with Pr, Nd or a noble gas.", "properties": {"valence offset": {"bar": "missed, with a mean error in a change of 0.92 eV, against a bar of 0.35 and 1.76 for predicting no change", "least_change_taken_as_resolved": "0.95 eV"}, "conduction offset": {"bar": "missed, with a mean error in a change of 0.70 eV, against a bar of 0.35 and 1.42 for predicting no change", "least_change_taken_as_resolved": "0.95 eV"}}}, "warnings": ["LaAlO₃'s bare levels, and so the dipole, are those of its partly filled plane, and may be far from a real surface's.", "Nothing tests whether the two crystals would react, or whether this interface could be grown. Other faces, endings or oxygen contents can give very different values."], "caution": "Some of these results are doubtful; see the notes after them.", "substrate": {"formula": "TiO2", "space_group": "P4_2/mnm", "lattice_lengths_A": [4.587, 4.587, 2.957], "face": "(101)", "cells_in_the_ending": 1, "outer_planes_before_relaxing": "O₂, Ti₂ at 0.8 Å, O₂ at 1.5 Å, O₂ at 2.5 Å", "hse06_gap_eV": 3.37, "spin_orbit_coupling_included": false, "bare_ionisation_energy_eV": 7.54, "bare_electron_affinity_eV": 4.16}, "film": {"formula": "LaAlO3", "space_group": "R-3c", "lattice_lengths_A": [5.35, 5.35, 13.066], "face": "(0001)", "cells_in_the_ending": 2, "outer_planes_before_relaxing": "LaO₃, Al₂ at 1.1 Å, La₂O₆ at 2.2 Å", "hse06_gap_eV": 5.24, "spin_orbit_coupling_included": true, "bare_ionisation_energy_eV": 7.1, "bare_electron_affinity_eV": 1.86}, "fit": "2 cells of LaAlO₃(0001) on 2 of TiO₂(101), with [2-1-10] along [10-1], in 50.1 Å² and 186 atoms; the film is strained by +2.0% and −1.0% in the plane and −0.1% along its normal", "values": {"valence_offset_eV": -0.63, "conduction_offset_eV": 1.24, "work_of_separation_J_per_m2": 1.91, "shortest_distance_across_A": 1.88, "interface_dipole_eV": -1.06, "alignment": "straddling (type I), with the lower conduction edge in TiO₂ and the higher valence edge in TiO₂"}, "standard_errors": {}, "definitions": {"valence_offset_eV": "The film's valence edge less the substrate's.", "conduction_offset_eV": "The film's conduction edge less the substrate's.", "work_of_separation_J_per_m2": "The energy to part the interface into two relaxed slabs, with the film still strained.", "shortest_distance_across_A": "The shortest distance between an atom of the substrate and one of the film.", "interface_dipole_eV": "How far joining raises the film's levels against the substrate's, from where a common vacuum level puts them."}, "search": ["the learned potential PET-MAD, with D3's dispersion, relaxed 32 placings, and has a work of separation of 2.03 J/m² for this one", "TiO₂ ends, before relaxing and in one cell of its face, in O₂, Ti₂ at 0.8 Å, O₂ at 1.5 Å, O₂ at 2.5 Å", "LaAlO₃(0001) is made neutral by a partly filled outer plane, and ends, before relaxing and in 2 cells of its face, in LaO₃, Al₂ at 1.1 Å, La₂O₆ at 2.2 Å"], "other_endings": [], "bonding": "shortest distance across 1.88 Å (O–Ti, the film's atom first); contacts within 1.17 times their covalent radii and 0.7 Å of both atoms' shortest: O–Ti 6.0 per nm² at 1.88–1.95 Å, Al–O 4.0 per nm² at 1.88–1.93 Å, La–O 4.0 per nm² at 2.32–2.59 Å", "structure": {"cell_A": [[0.0, 5.458, 0.0], [-9.175, 0.0, 0.0], [0.0, 0.0, 53.76]], "symbols": "O O Ti Ti O O O O Ti Ti O O O O Ti Ti O O O O Ti Ti O O O O Ti Ti O O O O Ti Ti O O O O Ti Ti O O O O Ti Ti O O O O Ti Ti O O O O Ti Ti O O O O Ti Ti O O O O Ti Ti O O O O Ti Ti O O O O Ti Ti O O O O Ti Ti O O O O Ti Ti O O La O O O Al Al La O O O La O O O Al Al La O O O La O O O Al Al La O O O La O O O Al Al La O O O La O O O Al Al La O O O La O O O Al Al La O O O La O O O Al Al La O O O La O O O Al Al La O O O La O O O Al Al O O La O", "substrate_atoms": 96, "positions_from_the_learned_potential_A": [[-3.26, 4.52, 7.09], [-3.63, 1.8, 7.09], [-4.36, 0.34, 7.89], [-2.52, 3.07, 7.89], [-1.39, 1.43, 8.53], [-0.9, 4.16, 8.53], [-3.22, 2.94, 9.56], [-3.66, 0.21, 9.56], [-4.69, 4.09, 10.24], [-2.19, 1.36, 10.24], [-1.38, 5.3, 11.03], [-0.91, 2.57, 11.03], [-3.18, 1.35, 12.0], [-3.7, 4.08, 12.0], [-4.59, 2.55, 12.77], [-2.29, 5.28, 12.77], [-1.4, 3.73, 13.53], [-0.9, 1.0, 13.53], [-3.19, 5.24, 14.5], [-3.69, 2.51, 14.5], [-4.59, 0.95, 15.26], [-2.29, 3.68, 15.26], [-1.4, 2.12, 16.01], [-0.9, 4.85, 16.01], [-3.19, 3.63, 16.98], [-3.69, 0.91, 16.98], [-4.59, 4.81, 17.74], [-2.29, 2.08, 17.74], [-1.4, 0.52, 18.5], [-0.9, 3.25, 18.5], [-3.19, 2.03, 19.47], [-3.69, 4.76, 19.47], [-4.59, 3.2, 20.23], [-2.29, 0.48, 20.23], [-1.42, 4.35, 20.92], [-0.85, 1.62, 20.97], [-3.18, 0.46, 21.93], [-3.79, 3.22, 21.94], [-4.66, 1.45, 22.69], [-2.31, 4.24, 22.56], [-1.66, 2.63, 23.25], [-0.82, 5.35, 23.33], [-3.1, 4.66, 24.35], [-3.77, 1.74, 24.55], [-4.27, 0.28, 25.65], [-2.72, 3.15, 25.2], [-2.99, 0.45, 26.88], [-0.9, 3.48, 25.26], [-7.84, 4.52, 7.09], [-8.21, 1.8, 7.09], [-8.95, 0.34, 7.89], [-7.11, 3.07, 7.89], [-5.98, 1.43, 8.53], [-5.49, 4.16, 8.53], [-7.81, 2.94, 9.56], [-8.25, 0.21, 9.56], [-0.11, 4.09, 10.24], [-6.77, 1.36, 10.24], [-5.97, 5.3, 11.03], [-5.5, 2.57, 11.03], [-7.77, 1.35, 12.0], [-8.28, 4.08, 12.0], [0.0, 2.55, 12.77], [-6.88, 5.28, 12.77], [-5.98, 3.73, 13.53], [-5.49, 1.0, 13.53], [-7.78, 5.24, 14.5], [-8.28, 2.51, 14.5], [0.0, 0.95, 15.26], [-6.88, 3.68, 15.26], [-5.98, 2.12, 16.01], [-5.49, 4.85, 16.01], [-7.78, 3.63, 16.98], [-8.28, 0.91, 16.98], [0.0, 4.81, 17.74], [-6.88, 2.08, 17.74], [-5.98, 0.52, 18.5], [-5.49, 3.25, 18.5], [-7.78, 2.03, 19.47], [-8.28, 4.76, 19.47], [0.0, 3.2, 20.23], [-6.88, 0.48, 20.23], [-6.01, 4.35, 20.98], [-5.49, 1.62, 20.99], [-7.74, 0.42, 22.01], [-8.32, 3.16, 22.07], [-0.11, 1.64, 22.82], [-6.85, 4.35, 22.66], [-5.96, 2.75, 23.5], [-5.48, 0.08, 23.49], [-7.5, 4.26, 24.6], [-8.58, 1.4, 24.68], [-9.08, 5.04, 24.96], [-6.24, 2.95, 25.34], [-5.74, 1.33, 26.39], [-4.87, 3.95, 25.92], [-4.82, 4.89, 46.41], [-2.74, 3.79, 46.12], [-4.68, 1.75, 46.27], [-7.03, 4.6, 46.67], [-7.75, 4.68, 45.13], [-3.28, 2.27, 45.26], [-1.72, 4.7, 44.24], [-6.23, 4.93, 44.2], [-3.79, 0.47, 44.24], [-4.21, 3.22, 44.04], [-6.24, 1.98, 44.17], [-1.76, 2.09, 44.26], [-8.39, 3.27, 44.29], [-8.69, 0.5, 44.36], [-4.74, 4.73, 43.1], [-0.17, 1.96, 43.3], [-7.86, 4.73, 42.01], [-3.23, 4.57, 42.02], [-5.71, 3.49, 42.01], [-5.37, 0.75, 42.07], [-3.18, 1.98, 42.06], [-7.81, 1.81, 42.12], [-1.02, 0.68, 42.08], [-0.82, 3.4, 42.1], [-1.71, 4.71, 40.98], [-6.29, 2.0, 40.98], [-4.77, 4.7, 39.89], [-0.19, 4.87, 39.89], [-6.94, 0.55, 39.88], [-7.19, 3.28, 39.9], [-0.19, 1.97, 39.89], [-4.77, 2.14, 39.89], [-2.36, 3.28, 39.88], [-2.6, 0.55, 39.9], [-7.83, 4.71, 38.8], [-3.24, 1.98, 38.8], [-1.71, 4.72, 37.72], [-6.3, 4.55, 37.72], [-8.71, 3.41, 37.72], [-8.47, 0.68, 37.71], [-6.3, 1.99, 37.72], [-1.71, 1.82, 37.72], [-4.13, 0.68, 37.72], [-3.89, 3.41, 37.71], [-4.77, 4.71, 36.63], [-0.18, 1.98, 36.63], [-7.83, 4.7, 35.54], [-3.24, 4.87, 35.54], [-0.83, 0.55, 35.53], [-1.07, 3.28, 35.55], [-3.24, 1.97, 35.54], [-7.83, 2.14, 35.54], [-5.42, 3.28, 35.53], [-5.66, 0.55, 35.55], [-1.71, 4.71, 34.45], [-6.3, 1.98, 34.45], [-4.77, 4.72, 33.36], [-0.18, 4.55, 33.37], [-2.6, 3.41, 33.37], [-2.36, 0.68, 33.35], [-0.19, 1.99, 33.36], [-4.77, 1.82, 33.37], [-7.18, 0.68, 33.37], [-6.94, 3.41, 33.35], [-7.84, 4.7, 32.26], [-3.25, 2.0, 32.28], [-1.76, 4.72, 31.18], [-6.34, 4.87, 31.16], [-3.94, 0.59, 31.21], [-4.17, 3.31, 31.27], [-6.28, 1.96, 31.23], [-1.74, 2.18, 31.19], [-8.45, 3.24, 31.16], [-8.77, 0.54, 31.2], [-4.79, 4.72, 30.05], [-0.22, 1.97, 30.12], [-7.8, 4.69, 29.0], [-3.18, 4.53, 29.2], [-5.65, 3.32, 29.09], [-5.46, 0.69, 29.01], [-3.31, 2.03, 29.04], [-7.86, 1.67, 28.99], [-1.22, 0.79, 29.03], [-0.75, 3.51, 29.01], [-1.85, 4.78, 27.95], [-6.31, 2.0, 28.05], [-0.23, 5.22, 26.88], [-7.28, 3.16, 26.98], [-0.22, 2.12, 26.98], [-2.49, 3.2, 27.07]], "relaxed_positions_A": [[-3.26, 4.52, 7.09], [-3.63, 1.8, 7.09], [-4.36, 0.34, 7.89], [-2.52, 3.07, 7.89], [-1.39, 1.43, 8.53], [-0.9, 4.16, 8.53], [-3.22, 2.94, 9.56], [-3.66, 0.21, 9.56], [-4.69, 4.09, 10.24], [-2.19, 1.36, 10.24], [-1.38, 5.3, 11.03], [-0.91, 2.57, 11.03], [-3.18, 1.35, 12.0], [-3.7, 4.08, 12.0], [-4.59, 2.55, 12.77], [-2.29, 5.28, 12.77], [-1.4, 3.73, 13.53], [-0.9, 1.0, 13.53], [-3.19, 5.24, 14.5], [-3.69, 2.51, 14.5], [-4.59, 0.95, 15.26], [-2.29, 3.68, 15.26], [-1.4, 2.12, 16.01], [-0.9, 4.85, 16.01], [-3.19, 3.63, 16.98], [-3.69, 0.91, 16.98], [-4.59, 4.81, 17.74], [-2.29, 2.08, 17.74], [-1.4, 0.52, 18.5], [-0.9, 3.25, 18.5], [-3.19, 2.03, 19.47], [-3.69, 4.76, 19.47], [-4.59, 3.2, 20.23], [-2.29, 0.48, 20.23], [-1.42, 4.35, 20.91], [-0.85, 1.62, 20.95], [-3.19, 0.47, 21.92], [-3.81, 3.23, 21.94], [-4.65, 1.45, 22.69], [-2.31, 4.23, 22.56], [-1.67, 2.62, 23.22], [-0.83, 5.35, 23.34], [-3.09, 4.65, 24.36], [-3.77, 1.74, 24.54], [-4.27, 0.27, 25.65], [-2.71, 3.14, 25.2], [-2.98, 0.45, 26.89], [-0.87, 3.44, 25.21], [-7.84, 4.52, 7.09], [-8.21, 1.8, 7.09], [-8.95, 0.34, 7.89], [-7.11, 3.07, 7.89], [-5.98, 1.43, 8.53], [-5.49, 4.16, 8.53], [-7.81, 2.94, 9.56], [-8.25, 0.21, 9.56], [-0.11, 4.09, 10.24], [-6.77, 1.36, 10.24], [-5.97, 5.3, 11.03], [-5.5, 2.57, 11.03], [-7.77, 1.35, 12.0], [-8.28, 4.08, 12.0], [0.0, 2.55, 12.77], [-6.88, 5.28, 12.77], [-5.98, 3.73, 13.53], [-5.49, 1.0, 13.53], [-7.78, 5.24, 14.5], [-8.28, 2.51, 14.5], [0.0, 0.95, 15.26], [-6.88, 3.68, 15.26], [-5.98, 2.12, 16.01], [-5.49, 4.85, 16.01], [-7.78, 3.63, 16.98], [-8.28, 0.91, 16.98], [0.0, 4.81, 17.74], [-6.88, 2.08, 17.74], [-5.98, 0.52, 18.5], [-5.49, 3.25, 18.5], [-7.78, 2.03, 19.47], [-8.28, 4.76, 19.47], [0.0, 3.2, 20.23], [-6.88, 0.48, 20.23], [-6.02, 4.35, 20.97], [-5.49, 1.62, 20.98], [-7.74, 0.43, 22.0], [-8.32, 3.16, 22.06], [-0.08, 1.61, 22.83], [-6.84, 4.33, 22.67], [-5.97, 2.75, 23.5], [-5.48, 0.07, 23.48], [-7.5, 4.27, 24.6], [-8.56, 1.39, 24.65], [-9.09, 5.02, 24.97], [-6.25, 2.95, 25.35], [-5.72, 1.34, 26.4], [-4.88, 3.95, 25.93], [-4.81, 4.88, 46.44], [-2.74, 3.78, 46.16], [-4.68, 1.74, 46.3], [-7.03, 4.59, 46.71], [-7.75, 4.67, 45.17], [-3.28, 2.26, 45.3], [-1.72, 4.68, 44.27], [-6.23, 4.92, 44.23], [-3.79, 0.46, 44.27], [-4.2, 3.21, 44.07], [-6.24, 1.97, 44.21], [-1.76, 2.08, 44.29], [-8.39, 3.26, 44.32], [-8.69, 0.49, 44.39], [-4.74, 4.72, 43.13], [-0.17, 1.95, 43.33], [-7.86, 4.72, 42.04], [-3.23, 4.55, 42.05], [-5.71, 3.48, 42.05], [-5.37, 0.74, 42.1], [-3.18, 1.97, 42.09], [-7.81, 1.8, 42.15], [-1.02, 0.67, 42.12], [-0.82, 3.39, 42.13], [-1.71, 4.7, 41.02], [-6.29, 1.99, 41.01], [-4.77, 4.69, 39.93], [-0.18, 4.86, 39.92], [-6.94, 0.54, 39.92], [-7.18, 3.27, 39.93], [-0.19, 1.96, 39.93], [-4.77, 2.13, 39.92], [-2.36, 3.26, 39.92], [-2.6, 0.54, 39.93], [-7.83, 4.7, 38.84], [-3.24, 1.97, 38.84], [-1.71, 4.71, 37.75], [-6.3, 4.54, 37.75], [-8.71, 3.4, 37.76], [-8.47, 0.67, 37.74], [-6.3, 1.98, 37.75], [-1.71, 1.81, 37.75], [-4.13, 0.67, 37.76], [-3.88, 3.4, 37.74], [-4.77, 4.7, 36.66], [-0.18, 1.97, 36.66], [-7.83, 4.69, 35.57], [-3.24, 4.86, 35.57], [-0.83, 0.54, 35.56], [-1.07, 3.27, 35.58], [-3.24, 1.96, 35.57], [-7.83, 2.13, 35.57], [-5.41, 3.26, 35.56], [-5.66, 0.54, 35.58], [-1.71, 4.7, 34.48], [-6.3, 1.97, 34.48], [-4.77, 4.71, 33.4], [-0.18, 4.54, 33.4], [-2.6, 3.4, 33.4], [-2.36, 0.67, 33.39], [-0.18, 1.98, 33.4], [-4.77, 1.81, 33.4], [-7.18, 0.67, 33.4], [-6.94, 3.4, 33.39], [-7.84, 4.69, 32.29], [-3.25, 1.99, 32.31], [-1.76, 4.71, 31.22], [-6.33, 4.87, 31.18], [-3.93, 0.58, 31.22], [-4.18, 3.3, 31.28], [-6.28, 1.95, 31.26], [-1.74, 2.18, 31.21], [-8.44, 3.24, 31.18], [-8.77, 0.52, 31.21], [-4.78, 4.71, 30.07], [-0.22, 1.97, 30.14], [-7.79, 4.68, 29.04], [-3.18, 4.52, 29.21], [-5.65, 3.32, 29.1], [-5.46, 0.69, 29.02], [-3.32, 2.03, 29.07], [-7.87, 1.66, 28.98], [-1.22, 0.78, 29.03], [-0.75, 3.5, 29.02], [-1.86, 4.77, 27.97], [-6.32, 2.0, 28.06], [-0.26, 5.2, 26.87], [-7.29, 3.17, 26.99], [-0.23, 2.1, 26.99], [-2.47, 3.21, 27.06]], "largest_force_eV_per_A": 0.033}, "notes_on_the_results": {"known_limit": "The crystals have begun to react or mix, which the values include, where atoms have lost at least half of their shortest bonds to their own crystal and are bonded to the other: 1 O of TiO₂ (from Ti to Al).", "warnings": ["The interface has rearranged, moving an atom of O in TiO₂ by 2.0 Å. The work includes that, and another search could end elsewhere."]}, "run_times": ["structure search with the learned potential PET-MAD and D3 (186 atoms): 549 s on 16 vCPUs (AMD EPYC).", "r²SCAN+rVV10 potentials and edges of a bulk crystal in our DFT code, 2 runs (6 to 10 atoms): 4 to 9 s each on 16 vCPUs (AMD EPYC, Intel Xeon).", "HSE06 band edges of a bulk crystal in our DFT code, 2 runs (6 to 10 atoms): 6 s each on 16 vCPUs (AMD EPYC).", "r²SCAN+rVV10 relaxation of a slab in our DFT code, 3 runs (90 to 186 atoms): 59 to 633 s each on 16 vCPUs (AMD EPYC).", "r²SCAN+rVV10 single point of a slab in our DFT code, 3 runs (90 to 186 atoms): 27 to 139 s each on 16 vCPUs (AMD EPYC, Intel Xeon)."]}